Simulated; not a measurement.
{"formula": "MnPd3Au2", "space_group": "Cmmm", "property": "Bader charges", "method": {"name": "r²SCAN, with Bader's analysis of the density", "program": "our DFT code", "known_error": "In our tests on over 100 crystals, our DFT code's and VASP's mean charges of an element differed by 0.01 e in the median, and by about 0.3 e at most, in perchlorates, where our DFT code's match a calculation with all the electrons."}, "notes": ["Sites are numbered by element in the order of the structure's list, and are given only where an element's atoms differ by 0.05 e or more.", "A Bader charge is not an oxidation state: in a salt it's usually smaller, and in an alloy it also counts how the atoms share the space.", "Our own script averages the atoms' charges, and gives any maximum of the density on a bond between two like atoms of a non-metal or metalloid to those atoms.", "Electrons between the atoms, as in an electride, count as an atom's unless the density has a maximum there.", "The values leave out spin–orbit coupling.", "The remaining notes are on the crystal's structure and ground state.", "r²SCAN can give a metal moments that are too large, or that the real one lacks, and can choose the wrong order."], "caution": "The crystal's structure or ground state is in some doubt; see the notes after the results.", "structure": {"cell": {"a": 4.048, "b": 12.131, "c": 3.848}, "sites": [["Mn", "2a", 0, 0, 0], ["Pd", "2c", 0.5, 0, 0.5], ["Pd", "4j", 0, 0.164, 0.5], ["Au", "4i", 0, 0.3365, 0]], "relaxed_in": "r²SCAN", "starting_structure": "a guess, made by putting other elements into another crystal's structure, and relaxing or resizing it with learned potentials"}, "values": {"mean_charges_e": {"Mn": 1.04, "Pd": -0.15, "Au": -0.29}, "charges_of_unlike_sites_e": {"Pd1": -0.22, "Pd2": -0.12}, "mean_basin_volumes_Å3": {"Mn": 10.9, "Pd": 15.9, "Au": 18.0}}, "ground_state": {"method": "r²SCAN", "program": "our DFT code", "energy_above_hull_meV_per_atom": 0, "magnetic_order": "ferromagnetic", "kind_of_order_is_decided_in_this_method": false}, "notes_on_the_results": {"notes": ["The remaining notes are on the crystal's structure and ground state.", "The magnetic order is undecided, since the lowest states are too close to rank with confidence."]}, "run_times": {"this_property": ["Our DFT code, r²SCAN single point with Bader charges (6 atoms, 864 k-points, spin-polarised): 80 s on 4 vCPUs (AMD EPYC)."]}}